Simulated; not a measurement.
{"property": "migration barrier, by several methods", "host": "InGaAs2", "host_structure": "ordered zinc-blende", "defect": "interstitial Sb", "charge": 1, "unpaired_electrons": 0, "definition": "The highest point of the lowest path that was found on which the guest can travel without end in at least one direction, counted from the defect's lowest form (a form is a relaxed local minimum), at a fixed charge and spin. As for diffusion in equilibrium, the path needn't pass through that form, though a guest that starts there has to get out of it first. The guest may take a host atom's site while that atom stays beside it (within 3.3 Å for the lowest form, unless the path has a lower one, and about 4.7 Å on the way, or 0.3 Å more in the larger cell). It leaves out the energy to form the defect, and any trapping at others. That path is r²SCAN's, for travel along [1 0 0]. A rough first look in r²SCAN tried the charges +3, +1, 0 and −1. This one was taken as the lowest of those over part of the gap. It needn't be the stable one at a given Fermi level.", "in_every_method": "The structures are r²SCAN's, in fixed supercells on the host's r²SCAN lattice, and the other methods' values are at those. A method shares the doubts of those that it builds on. There is no zero-point, thermal or spin–orbit term, and the two functionals have no added dispersion term. The values are for supercells with no spin polarisation, and a state with opposite moments on two parts of the defect can be lower. A charged cell has a uniform background, and no correction, which would nearly cancel in a barrier.", "check_against_measurements": "The measured barriers were of guests and vacancies, mostly in silicon, all under 2.1 eV, and none of a halogen. RPA+ and CCSD(T) came no nearer than r²SCAN. The search can miss a lower form or path, which no later method would mend, and a measured barrier can include trapping or be along a harder direction.", "methods": [{"method": "r²SCAN", "program": "dft", "how": "Plane-wave PAW DFT, on the host's r²SCAN lattice, with the supercell fixed and all atoms free. Forms were relaxed from many starts and joined by climbing-image elastic bands, in r²SCAN at 420 eV, in 64 sites with 2×2×2 k-points. The search then went on from its low forms and hops in 144 sites with one mean-value k-point. In all it took 219 relaxations and 136 bands in r²SCAN. r²SCAN's barrier is from single points on the deciding structures, at 520 eV with 2×2×2 k-points. Those runs were made earlier, and aren't among the times below.", "known_error": "It missed 20 measured barriers in covalent semiconductors by 0.11 eV on average (at worst 0.75 too low).", "doubts": ["Some of these results are doubtful; see the notes after them."], "barrier_eV": 0.95, "notes_on_the_results": {"doubts": ["The search reached its limit of time before it had tried every likely hop, so a lower path is likelier than usual."]}}, {"method": "HSE06", "program": "dft", "how": "r²SCAN's value, plus the change from r²SCAN to HSE06 in self-consistent single points, in 64 sites at 520 eV with 2×2×2 k-points.", "known_error": "It missed 20 measured barriers in covalent semiconductors by 0.14 eV on average (at worst 0.76 too low).", "barrier_eV": 1.0}, {"method": "RPA+ on r²SCAN's orbitals", "program": "dft", "how": "r²SCAN's value, plus the change from r²SCAN to exact exchange with random-phase correlation and a local short-range correction, evaluated once on r²SCAN's orbitals. That is for the whole cell of 64 sites at 500 eV, without the cores' correlation, at the one k-point (½, ½, 0).", "known_error": "It missed 19 measured barriers in covalent semiconductors by 0.11 eV on average (at worst 0.78 too low). Another k-point moved its change by up to 0.24 eV in a test with a small gap, and by 0.03 or less in four others.", "barrier_eV": 0.95, "each_run_with_its_scf": ["32.2 minutes on 32 vCPUs, with 28 GiB", "40.5 minutes on 32 vCPUs, with 28 GiB"]}, {"method": "RPA+ on HSE06's orbitals", "program": "dft", "how": "HSE06's value, plus the change from HSE06 to exact exchange with random-phase correlation and a local short-range correction, evaluated once on HSE06's orbitals. That is for the whole cell of 64 sites at 500 eV, without the cores' correlation, at the one k-point (½, ½, 0).", "known_error": "It missed 20 measured barriers in covalent semiconductors by 0.11 eV on average (at worst 0.77 too low). Other k-points moved its change by up to 0.05 eV in five hops in Si and Ge.", "doubts": ["Some of these results are doubtful; see the notes after them."], "barrier_eV": 0.96, "each_run_with_its_scf": ["66.5 minutes on 60 vCPUs, with 49 GiB", "59.7 minutes on 60 vCPUs, with 49 GiB"], "notes_on_the_results": {"doubts": ["The program warned of gap_may_close, as given below."]}}, {"method": "CCSD(T) embedded in RPA+", "program": "dft", "how": "The value in RPA+ on HSE06's orbitals, plus the change when coupled cluster with singles, doubles and perturbative triples replaces it for a region around the defect, in the same cell and at the same k-point. It keeps about 8 to 11 virtual natural orbitals for each occupied one, with an MP2 correction for more. The rest of the crystal stays in RPA+.", "known_error": "It missed 20 measured barriers in covalent semiconductors by 0.11 eV on average (at worst 0.73 too low). A larger region or more virtual orbitals moved it by up to 0.03 eV in five simple closed-shell hops.", "why_null": "It wasn't run, since a region of whole shells, with all the nearest neighbours of the atoms that change, would have over about 48 occupied orbitals, the limit that was set for these machines' memory.", "barrier_eV": null}], "warnings_in_those_runs": {"gap_may_close": "In an SCF for embedding: The band gap may be spurious or overestimated because this calculation uses exact exchange with too few k-points."}, "structures": {"about": "r²SCAN's places in the smaller cell, in Å, of the atoms near the change, at the minimum and then at the saddle, where like atoms are paired by nearness. The saddle needn't lie beside the minimum, so the arrows needn't show a single hop, and an atom's periodic image may be nearer to the guest than the place that is shown.", "unit_cell_ang": [[4.153, 0.0, 0.0], [0.0, 4.153, 0.0], [0.0, 0.0, 5.924]], "supercell_ang": [[0.0, 0.0, 11.847], [8.305, 8.305, 5.924], [-8.305, 8.305, -5.924]], "atoms": ["Sb 0.00 0.00 0.00 → -0.35 0.42 0.25", "Ga -0.87 -2.88 -1.44 → 0.09 -2.48 -1.82", "As 0.38 -1.14 -2.34 → 0.46 -2.00 0.48", "As -0.22 -4.54 0.10 → -0.20 -4.52 -0.02", "As -2.71 -2.36 -2.88 → -2.14 -2.22 -2.82", "As 2.49 -2.04 -3.02 → 2.14 -2.27 -3.05", "Ga -0.12 2.17 -1.47 → -0.10 2.19 -1.65", "In -2.33 -0.24 1.56 → -2.52 -0.06 1.85", "In 2.17 -0.14 1.70 → 2.14 -0.07 1.72", "In 1.99 -4.25 1.53 → 1.94 -4.34 1.62", "In 2.14 0.06 -4.61 → 1.98 -0.09 -4.48", "As 2.00 -2.24 3.19 → 2.04 -2.24 3.24", "In -2.10 -0.19 -4.29 → -2.18 -0.14 -4.42"]}, "run_times": ["r²SCAN single point, in the DFT code, 2 runs (65 atoms): 33 to 34 s each on 16 vCPUs (AMD EPYC).", "HSE06 single point, in the DFT code, 2 runs (65 atoms): 217 to 227 s each on 16 vCPUs (AMD EPYC).", "RPA+ single point on r²SCAN's orbitals, in the DFT code, 2 runs (65 atoms): 1,933 to 2,432 s each on 32 vCPUs (AMD EPYC).", "RPA+ single point on HSE06's orbitals, in the DFT code, with no result, 2 runs (65 atoms): 1,085 to 1,126 s each on 32 vCPUs (AMD EPYC).", "RPA+ single point on HSE06's orbitals, in the DFT code, 2 runs (65 atoms): 3,581 to 3,990 s each on 60 vCPUs (Intel Xeon)."]}